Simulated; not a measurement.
{"property": "the binding of an adsorbed atom to a step, and its effect on the step's energy", "crystal": "bcc W", "terrace": "(110)", "step": "the step along [1-11]", "guest": "O", "series": ["Adsorbed atoms at the step along [1-11] on W(110), by the guest", "O adsorbed at steps, by the surface and its step"], "method": "Plane-wave PAW DFT in VASP 6.6.1, in r²SCAN+rVV10, PBEsol and RPBE, with the datasets O and W_sv (made for PBE), a cutoff of 400 eV and 0.3 eV of first-order Methfessel–Paxton smearing, from which the energies are extrapolated to none. In rVV10, b is 11.95. PBEsol relaxed the atoms, keeping their symmetry, until no force passed 0.020 eV/Å, with rough real-space projectors and 8 k-points in the whole zone. Each method's energy is a single point on that structure, stretched to the method's own bulk lattice, on 18 k-points in PBEsol and as dense a mesh in the others. The runs have no spin. There is no spin–orbit, zero-point or thermal term. No reconstruction was tried, though some real faces and edges have one. The slab is a (5 4 -1) vicinal face of 69 atoms, about 5 layers thick with its lowest 33 atoms held, whose terraces are 11.6 Å wide. It has one guest in each 8.2 Å along the steps. All sites share that cell and k-mesh, and the single points have a dipole correction.", "definitions": "The guest was relaxed from 4 hollow, bridge and top sites in the terrace's middle, and from 8 at the step: the hollows beside its edge or its foot, which is the lower terrace's first bare row, and the edge's bridges and tops. Of those starts, 4 were stopped after at most 15 steps, while still moving and over 0.5 eV above the lowest at the same place. Starts that ended alike are listed once, and one that slid to a repeat of a terrace's site nearer to a step is left out, though it can lie lower. Up to three sites at each place, within 0.15 eV of its lowest, then had each method's single point. No vibrations were calculated, so some sites may be saddles. Sites under the surface, at kinks or in place of a host's atom weren't tried, and may lie lower. The binding is the lowest energy in the terrace's middle less the lowest at the step, so a positive one means that the guest gathers at steps. The ratio of occupancies is the Boltzmann factor of that alone, for dilute guests in equilibrium. The change in the step's energy is for moving one guest from the terraces to each 8.2 Å of step. Distances are PBEsol's, with the edge and the terrace's plane taken at the unrelaxed sites, and neighbours' coordinates are along the step, across it towards the lower terrace, and up from the terrace. A change in the work function is from the clean slab's, is converged only to about 0.04 eV, and is left out where a run's density hadn't settled enough for that.", "known_errors": "This method missed our check against 30 observations of whether a guest gathers at steps, which asked it to beat always guessing steps. The sign of r²SCAN+rVV10's binding was right in 27 of the 29 that it was run on, and PBEsol's and RPBE's in 28 of 30, exactly as many as by that guess. Every wrong sign was that of a binding within about 0.06 eV of zero, and r²SCAN+rVV10's for Fe in Pt compared unlike magnetic states. The test is weak: only two of the observed guests stay on terraces, several were seen as rows and not as single atoms, and it doesn't test the binding's size. Those counts are for our usual k-mesh. On a denser one, r²SCAN+rVV10's binding of S on Cu(100) goes from just under zero to 0.02 eV, which makes that sign wrong too. The cell's size is the largest numerical error that we found. In PBEsol tests of guests on Cu, Mo and Ru, terraces about 1.5 times as wide moved the binding by 0.01 to 0.12 eV, which is 5 to 40% of those over 0.1 eV. From five to seven layers, that of Cu in Mo ranged from 0.30 to 0.35 eV. From five to eight, that of In in Cu fell from 0.13 to 0.09 eV, though on a denser k-mesh only from 0.11 to 0.10. Denser meshes moved four guests' bindings by at most 0.02 eV (17%), but that of S on a thinner slab of Cu(100) from 0.03 to 0.06 eV. For 40 guests on Cu and Ag that we chose for their sensitivity to the mesh, one 1.4 times as dense each way as our usual one moved the bindings by a median of 0.03 eV and by at most 0.05 eV, and those over 0.1 eV by 4 to 30%. On Al, a mesh 1.7 times as dense each way as our usual one moved them by up to 0.05 eV, which took that of Ag from 0.25 to 0.20 eV (20%). Relaxing in each method moved those of In and O on Cu, which have no spin, by under 0.01 eV (5%). In r²SCAN+rVV10 it lowered that of Mo in Cu, whose moment differs between methods, by 0.03 eV (19%). Randomly moved starts found no lower site in four cases.", "binding_to_the_step_eV": {"r²SCAN+rVV10": 0.34, "PBEsol": 0.28, "RPBE": 0.45}, "agreement": "The methods agree on its sign, and their range is 49% of their mean.", "lowest_at_the_step": {"r²SCAN+rVV10": "site 2", "PBEsol": "site 2", "RPBE": "site 2"}, "check_of_the_k_mesh": "On the relaxations' mesh, which is about 1.5 times as coarse each way, PBEsol's binding changes by -8 meV (3%), and its energies relative to the terrace by up to 8 meV. The values' own mesh usually errs by much less.", "log10_of_the_ratio_of_the_best_step_site's_occupancy_to_the_best_terrace_site's": {"25 °C": {"r²SCAN+rVV10": 5.7, "PBEsol": 4.7, "RPBE": 7.6}, "200 °C": {"r²SCAN+rVV10": 3.6, "PBEsol": 2.9, "RPBE": 4.8}, "400 °C": {"r²SCAN+rVV10": 2.5, "PBEsol": 2.1, "RPBE": 3.4}}, "change_in_the_step's_energy_at_this_coverage_meV_per_ang": {"r²SCAN+rVV10": -41, "PBEsol": -34, "RPBE": -54}, "clean_step_energy_from_thicker_slabs_meV_per_ang": {"r²SCAN+rVV10": 220, "PBEsol": 209, "RPBE": 180}, "sites": [{"site": 1, "place": "on the terrace", "nearest_atoms": "3 W of the terrace at 2.04 to 2.07 Å", "above_the_terrace's_plane_ang": 1.16, "energy_relative_to_the_lowest_on_the_terrace_eV": {"r²SCAN+rVV10": 0.0, "PBEsol": 0.0, "RPBE": 0.0}, "neighbours_from_the_guest_ang": ["W -1.41 0.91 -1.16", "W 1.36 0.95 -1.21", "W 0.40 -1.66 -1.17", "W -2.37 -1.70 -1.25"]}, {"site": 2, "place": "at the step", "nearest_atoms": "2 W of the edge at 1.92 to 1.95 Å", "beyond_the_edge_ang": 0.59, "above_the_edge_ang": 1.12, "energy_relative_to_the_lowest_on_the_terrace_eV": {"r²SCAN+rVV10": -0.34, "PBEsol": -0.28, "RPBE": -0.45}, "change_in_the_work_function_eV": {"PBEsol": 0.23}, "neighbours_from_the_guest_ang": ["W 1.36 -0.66 -1.19", "W -1.38 -0.68 -1.20"]}, {"site": 3, "place": "at the step", "nearest_atoms": "2 W of the edge at 2.02 to 2.04 Å and 1 W of the terrace at 2.13 Å", "beyond_the_edge_ang": -0.83, "above_the_edge_ang": 1.1, "energy_above_this_place's_lowest_in_the_relaxations_eV": {"PBEsol": 0.26}}, {"site": 4, "place": "at the step", "nearest_atoms": "2 W of the edge at 1.99 to 2.01 Å and 1 W of the foot at 2.23 Å", "beyond_the_edge_ang": 1.23, "above_the_edge_ang": 0.08, "energy_above_this_place's_lowest_in_the_relaxations_eV": {"PBEsol": 0.42}}, {"site": 5, "place": "at the step", "nearest_atoms": "2 W of the terrace at 2.04 to 2.05 Å and 1 W of the edge at 2.08 Å", "beyond_the_edge_ang": -1.73, "above_the_edge_ang": 1.14, "energy_above_this_place's_lowest_in_the_relaxations_eV": {"PBEsol": 0.57}}, {"site": 6, "place": "at the step", "nearest_atoms": "2 W of the terrace at 2.00 to 2.03 Å and 1 W of the foot at 2.10 Å", "beyond_the_edge_ang": 3.11, "above_the_edge_ang": -1.05, "energy_above_this_place's_lowest_in_the_relaxations_eV": {"PBEsol": 0.59}}, {"site": 7, "place": "at the step", "nearest_atoms": "1 W of the terrace at 2.04 Å and 2 W of the foot at 2.08 to 2.15 Å", "beyond_the_edge_ang": 2.31, "above_the_edge_ang": -0.95, "energy_above_this_place's_lowest_in_the_relaxations_eV": {"PBEsol": 1.15}}], "clean_slab_in_PBEsol": {"work_function_eV": 4.7, "atom_of_the_terrace": {"neighbours_within_3.3_ang": 10, "filled_d_states'_centre_relative_to_the_Fermi_level_eV": -2.42}, "atom_of_the_foot": {"neighbours_within_3.3_ang": 12, "filled_d_states'_centre_relative_to_the_Fermi_level_eV": -2.63}, "atom_of_the_edge": {"neighbours_within_3.3_ang": 8, "filled_d_states'_centre_relative_to_the_Fermi_level_eV": -2.23}}, "bulk_lattices_ang": {"r²SCAN+rVV10": {"a": 3.168}, "PBEsol": {"a": 3.156}, "RPBE": {"a": 3.198}}, "run_times": ["r²SCAN+rVV10 fit of a bulk lattice, in VASP (1 atoms): 93 s on 16 vCPUs (AMD EPYC).", "PBEsol fit of a bulk lattice, in VASP (1 atoms): 35 s on 16 vCPUs (AMD EPYC).", "RPBE fit of a bulk lattice, in VASP (1 atoms): 32 s on 16 vCPUs (AMD EPYC).", "PBEsol relaxation of a slab, in VASP (23 atoms): 814 s on 16 vCPUs (AMD EPYC).", "PBEsol relaxation of a slab, in VASP, 8 runs (70 atoms): 1,087 to 1,821 s each on 32 vCPUs (AMD EPYC).", "PBEsol relaxation of a slab, in VASP, which ended unfinished, 5 runs (70 atoms): 1,778 to 2,127 s each on 32 vCPUs (AMD EPYC, Intel Xeon).", "PBEsol single point of a slab, in VASP, 4 runs (69 to 70 atoms): 918 to 1,494 s each on 32 vCPUs (AMD EPYC, Intel Xeon).", "r²SCAN+rVV10 single point of a slab, in VASP, 2 runs (70 atoms): 1,457 to 1,704 s each on 32 vCPUs (AMD EPYC, Intel Xeon).", "RPBE single point of a slab, in VASP, 2 runs (70 atoms): 1,300 to 1,595 s each on 32 vCPUs (AMD EPYC, Intel Xeon)."]}